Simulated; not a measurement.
{"material": "I-4 ZnGa₂Se₄(100) on P6₃/mmc CuAlO₂(10-10)", "family": "junctions of semiconductors and insulators", "design": {"substrate": "CuAlO2 P6_3/mmc", "film": "ZnGa2Se4", "fit": 1}, "method": "One abrupt interface between two stoichiometric slabs in vacuum, at 0 K, with the film strained to the substrate. Indices are on the axes of each space group's standard setting. Each crystal was relaxed beforehand in r²SCAN+rVV10 in VASP. The learned potential PET-MAD ranked its faces and endings, and with D3 chose the arrangement, and but for magnetic metals and some other magnets set the film's thinning and inner displacements and each slab's far face, which DFT holds as they are. r²SCAN+rVV10 in our DFT code (PAW, 480 eV, dipole correction) relaxed up to 6 Å on each side of the interface, and the same atoms of each slab alone, for up to three pairs of endings. The values are those of the pair with the highest work of separation less the cost of its two cuts, which is the potential's less what the bare slabs gain in DFT. Band edges are those of the unstrained bulk crystals in HSE06, plus any spin–orbit shift from r²SCAN in VASP, lined up by the atoms' potentials in each slab's middle, and followed to the interface along any field there.", "check_against_measurements": {"summary": "The valence offsets were compared with published measurements on 103 pairs, whatever face was measured, and the conduction offsets on 40, many of them derived from measured gaps. They were 0.91 and 0.93 eV off (root mean square). Half of the valence offsets were within 0.38 eV, but 19 missed by over 1 eV, and the worst by 3.9 eV. Sorted afterwards, those with a face that is said to be made neutral by a partly filled plane, or with a warning of a field, did no better than predicting no change, and those with a gap of over 6 eV were about 1.2 eV off. The work and the dipole are unchecked. About a fifth of the library was added after this comparison: most of its magnets, ordered alloys and semimetals, every crystal of over 24 atoms, and those with Pr, Nd or a noble gas.", "properties": {"valence offset": {"bar": "missed, with a mean error in a change of 0.92 eV, against a bar of 0.35 and 1.76 for predicting no change", "least_change_taken_as_resolved": "0.95 eV"}, "conduction offset": {"bar": "missed, with a mean error in a change of 0.70 eV, against a bar of 0.35 and 1.42 for predicting no change", "least_change_taken_as_resolved": "0.95 eV"}}}, "known_limit": "Our DFT code often warns that a k-mesh, which is shifted off Γ, lacks the crystal's symmetry. For 107 bulk crystals with that warning, the HSE06 gaps were within 0.1 eV of VASP's. Its effect on the slabs is untested.", "warnings": ["Nothing tests how far the two crystals would react in time, or whether this interface could be grown. Other faces, endings or oxygen contents can give very different values."], "caution": "Some of these results are doubtful; see the notes after them.", "substrate": {"formula": "CuAlO2", "space_group": "P6_3/mmc", "lattice_lengths_A": [2.834, 2.834, 11.297], "face": "(10-10)", "cells_in_the_ending": 1, "outer_planes_before_relaxing": "CuO₂, Al₂ at 0.8 Å, CuO₂ at 1.6 Å, CuO₂ at 2.5 Å", "on_the_relaxed_bare_face": "each element's outermost atom lies at a depth of 0.0 Å for Cu, 0.0 Å for O and 0.8 Å for Al", "hse06_gap_eV": 3.5, "r2scan_rvv10_gap_without_spin_orbit_coupling_eV": 2.26, "spin_orbit_coupling_included": true, "bare_ionisation_energy_eV": 6.17, "bare_electron_affinity_eV": 2.67}, "film": {"formula": "ZnGa2Se4", "space_group": "I-4", "lattice_lengths_A": [5.533, 5.533, 10.876], "face": "(100)", "cells_in_the_ending": 1, "outer_planes_before_relaxing": "Se₂, ZnGa₂ at 1.5 Å, Se₄ at 2.9 Å (the cut goes through a plane of Se₄, and leaves it partly filled, with Se₂)", "on_the_relaxed_bare_face": "each element's outermost atom lies at a depth of 0.0 Å for Se, 1.3 Å for Ga and 1.8 Å for Zn", "note": "The lattice lengths are the unstrained crystal's, and the bare levels the strained film's.", "hse06_gap_eV": 2.43, "r2scan_rvv10_gap_without_spin_orbit_coupling_eV": 2.05, "spin_orbit_coupling_included": true, "bare_ionisation_energy_eV": 6.77, "bare_electron_affinity_eV": 4.34}, "fit": "1 cell of ZnGa₂Se₄(100) on 2 of CuAlO₂(10-10), with [010] along [1-210], in 64.0 Å² and 177 atoms; the film is strained by +3.9% and +2.4% in the plane and −3.1% along its normal", "values": {"valence_offset_eV": 0.02, "conduction_offset_eV": -1.06, "work_of_separation_J_per_m2": 0.69, "shortest_distance_across_A": 2.0, "interface_dipole_eV": 0.62, "alignment": "between types I and II, as the two valence edges are nearly level"}, "standard_errors": {}, "definitions": {"valence_offset_eV": "The film's valence edge less the substrate's.", "conduction_offset_eV": "The film's conduction edge less the substrate's.", "work_of_separation_J_per_m2": "The energy to part the interface into two relaxed slabs, with the film still strained.", "shortest_distance_across_A": "The shortest distance between an atom of the substrate and one of the film.", "interface_dipole_eV": "How far joining raises the film's levels against the substrate's, from where a common vacuum level puts them."}, "search": ["the learned potential PET-MAD, with D3's dispersion, relaxed 32 placings, and has a work of separation of 0.68 J/m² for this one", "CuAlO₂ ends, before relaxing and in one cell of its face, in CuO₂, Al₂ at 0.8 Å, CuO₂ at 1.6 Å, CuO₂ at 2.5 Å", "ZnGa₂Se₄ ends, before relaxing and in one cell of its face, in Se₂, ZnGa₂ at 1.5 Å, Se₄ at 2.9 Å (the cut goes through a plane of Se₄, and leaves it partly filled, with Se₂)"], "other_endings": [], "bonding": "shortest distance across 2.00 Å (Ga–O, the film's atom first); contacts within 1.17 times their covalent radii and 0.7 Å of both atoms' shortest: Ga–O 1.6 per nm² at 2.00 Å, Zn–O 1.6 per nm² at 2.10 Å, Se–Al 3.1 per nm² at 2.52–2.55 Å", "structure": {"cell_A": [[5.667, 0.0, 0.0], [0.0, 11.297, 0.0], [0.0, 0.0, 51.84]], "symbols": "Cu O O Al Al Cu O O Cu O O Al Al Cu O O Cu O O Al Al Cu O O Cu O O Al Al Cu O O Cu O O Al Al Cu O O Cu O O Al Al Cu O O Cu O O Al Al Cu O O Cu O O Al Al Cu O O Cu O O Al Al Cu O O Cu O O Al Al Cu O O Cu O O Al Al Cu O O Cu O O Al Al Cu O O Cu O O Al Al Cu O O Cu O O Al Al Cu O O Cu O O Al Al Cu O O Cu O O Al Al Cu O O Se Se Zn Ga Ga Se Se Se Se Zn Ga Ga Se Se Se Se Zn Ga Ga Se Se Se Se Zn Ga Ga Se Se Se Se Zn Ga Ga Se Se Se Se Zn Ga Ga Se Se Se Se Zn Ga Ga Se Se", "substrate_atoms": 128, "positions_from_the_learned_potential_A": [[0.0, 2.82, 6.67], [5.67, 0.96, 6.7], [5.66, 4.68, 6.7], [1.42, 0.2, 7.52], [1.42, 5.44, 7.52], [2.83, 8.47, 8.33], [2.83, 10.34, 8.23], [2.83, 6.6, 8.23], [1.42, 2.82, 9.21], [1.42, 0.97, 9.21], [1.42, 4.68, 9.21], [5.67, 11.27, 9.97], [5.67, 5.67, 9.97], [1.42, 8.47, 10.77], [1.42, 10.32, 10.78], [1.42, 6.62, 10.78], [0.0, 2.82, 11.61], [0.0, 0.96, 11.61], [5.67, 4.69, 11.61], [1.42, 0.0, 12.43], [1.42, 5.65, 12.43], [2.83, 8.47, 13.25], [2.83, 10.33, 13.25], [2.83, 6.61, 13.25], [1.42, 2.82, 14.06], [1.42, 0.96, 14.06], [1.42, 4.69, 14.06], [0.0, 0.0, 14.88], [0.0, 5.65, 14.88], [1.42, 8.47, 15.7], [1.42, 10.33, 15.7], [1.42, 6.61, 15.7], [0.0, 2.82, 16.52], [0.0, 0.96, 16.52], [0.0, 4.69, 16.52], [1.42, 0.0, 17.34], [1.42, 5.65, 17.34], [2.83, 8.47, 18.15], [2.83, 10.33, 18.15], [2.83, 6.61, 18.15], [1.42, 2.82, 18.97], [1.42, 0.96, 18.97], [1.42, 4.69, 18.97], [0.0, 0.0, 19.79], [0.0, 5.65, 19.79], [1.42, 8.47, 20.61], [1.42, 10.34, 20.61], [1.41, 6.61, 20.6], [0.0, 2.82, 21.46], [0.01, 0.96, 21.43], [5.67, 4.68, 21.43], [1.43, 0.01, 22.25], [1.41, 5.64, 22.25], [2.83, 8.5, 23.05], [2.83, 10.35, 23.07], [2.82, 6.66, 23.0], [1.41, 2.82, 23.99], [1.39, 0.9, 23.96], [1.45, 4.73, 23.92], [5.65, 11.11, 24.65], [5.62, 5.7, 24.76], [1.4, 8.46, 25.64], [1.36, 10.4, 25.73], [1.45, 6.55, 25.66], [2.83, 2.82, 6.67], [2.83, 0.96, 6.7], [2.83, 4.68, 6.7], [4.25, 0.2, 7.52], [4.25, 5.44, 7.52], [5.66, 8.47, 8.33], [5.67, 10.34, 8.23], [5.66, 6.6, 8.23], [4.25, 2.82, 9.21], [4.25, 0.97, 9.21], [4.25, 4.68, 9.21], [2.83, 11.27, 9.97], [2.83, 5.67, 9.97], [4.25, 8.47, 10.77], [4.25, 10.32, 10.78], [4.25, 6.62, 10.78], [2.83, 2.82, 11.61], [2.83, 0.96, 11.61], [2.83, 4.69, 11.61], [4.25, 0.0, 12.43], [4.25, 5.65, 12.43], [5.67, 8.47, 13.25], [5.67, 10.33, 13.25], [5.67, 6.61, 13.25], [4.25, 2.82, 14.06], [4.25, 0.96, 14.06], [4.25, 4.69, 14.06], [2.83, 0.0, 14.88], [2.83, 5.65, 14.88], [4.25, 8.47, 15.7], [4.25, 10.33, 15.7], [4.25, 6.61, 15.7], [2.83, 2.82, 16.52], [2.83, 0.96, 16.52], [2.83, 4.69, 16.52], [4.25, 0.0, 17.34], [4.25, 5.65, 17.34], [5.67, 8.47, 18.15], [5.67, 10.33, 18.15], [5.67, 6.61, 18.15], [4.25, 2.82, 18.97], [4.25, 0.96, 18.97], [4.25, 4.69, 18.97], [2.83, 0.0, 19.79], [2.83, 5.65, 19.79], [4.25, 8.47, 20.61], [4.25, 10.34, 20.61], [4.25, 6.61, 20.61], [2.83, 2.83, 21.47], [2.84, 0.97, 21.44], [2.83, 4.68, 21.42], [4.25, 0.01, 22.24], [4.25, 5.64, 22.24], [0.01, 8.44, 23.06], [0.02, 10.29, 23.01], [0.0, 6.6, 23.07], [4.25, 2.83, 23.86], [4.31, 0.95, 23.9], [4.19, 4.71, 23.89], [2.89, 11.25, 24.75], [2.84, 5.84, 24.64], [4.25, 8.46, 25.5], [4.27, 10.31, 25.47], [4.22, 6.61, 25.5], [2.93, 4.14, 45.17], [0.01, 1.29, 45.06], [1.81, 5.06, 43.36], [1.13, 0.38, 43.28], [4.26, 2.79, 43.83], [0.06, 9.7, 42.43], [2.93, 7.02, 42.38], [2.92, 1.41, 42.18], [5.66, 4.03, 42.18], [4.3, 11.11, 40.94], [4.31, 5.59, 40.95], [1.48, 8.35, 40.94], [2.86, 4.09, 39.68], [0.1, 1.36, 39.66], [5.64, 7.02, 39.54], [2.91, 9.72, 39.51], [1.46, 5.53, 38.26], [1.46, 11.21, 38.26], [4.29, 2.72, 38.26], [0.02, 9.72, 37.01], [2.95, 7.02, 36.98], [2.81, 1.38, 36.86], [0.07, 4.07, 36.83], [4.3, 11.18, 35.58], [4.3, 5.56, 35.58], [1.46, 8.37, 35.58], [2.85, 4.07, 34.33], [0.11, 1.37, 34.3], [5.64, 7.02, 34.18], [2.91, 9.72, 34.15], [1.46, 5.53, 32.9], [1.46, 11.21, 32.9], [4.29, 2.72, 32.9], [0.02, 9.66, 31.69], [2.94, 7.09, 31.67], [2.82, 1.35, 31.48], [0.07, 4.09, 31.46], [4.22, 11.02, 30.28], [4.31, 5.67, 30.29], [1.45, 8.36, 30.23], [2.85, 4.27, 29.04], [0.08, 1.13, 29.05], [5.62, 7.11, 28.8], [2.89, 9.6, 28.71], [1.34, 5.56, 27.53], [1.58, 11.24, 27.54], [4.37, 2.77, 27.9], [2.78, 1.7, 26.52], [0.15, 3.79, 26.39]], "relaxed_positions_A": [[0.0, 2.82, 6.67], [5.67, 0.96, 6.7], [5.66, 4.68, 6.7], [1.42, 0.2, 7.52], [1.42, 5.44, 7.52], [2.83, 8.47, 8.33], [2.83, 10.34, 8.23], [2.83, 6.6, 8.23], [1.42, 2.82, 9.21], [1.42, 0.97, 9.21], [1.42, 4.68, 9.21], [5.67, 11.27, 9.97], [5.67, 5.67, 9.97], [1.42, 8.47, 10.77], [1.42, 10.32, 10.78], [1.42, 6.62, 10.78], [0.0, 2.82, 11.61], [0.0, 0.96, 11.61], [5.67, 4.69, 11.61], [1.42, 0.0, 12.43], [1.42, 5.65, 12.43], [2.83, 8.47, 13.25], [2.83, 10.33, 13.25], [2.83, 6.61, 13.25], [1.42, 2.82, 14.06], [1.42, 0.96, 14.06], [1.42, 4.69, 14.06], [0.0, 0.0, 14.88], [0.0, 5.65, 14.88], [1.42, 8.47, 15.7], [1.42, 10.33, 15.7], [1.42, 6.61, 15.7], [0.0, 2.82, 16.52], [0.0, 0.96, 16.52], [0.0, 4.69, 16.52], [1.42, 0.0, 17.34], [1.42, 5.65, 17.34], [2.83, 8.47, 18.15], [2.83, 10.33, 18.15], [2.83, 6.61, 18.15], [1.42, 2.82, 18.97], [1.42, 0.96, 18.97], [1.42, 4.69, 18.97], [0.0, 0.0, 19.79], [0.0, 5.65, 19.79], [1.42, 8.47, 20.6], [1.42, 10.33, 20.61], [1.41, 6.61, 20.61], [0.01, 2.82, 21.46], [0.01, 0.96, 21.44], [5.66, 4.68, 21.43], [1.43, 0.01, 22.25], [1.41, 5.64, 22.25], [2.83, 8.5, 23.04], [2.83, 10.35, 23.08], [2.82, 6.66, 23.01], [1.41, 2.82, 23.9], [1.39, 0.91, 23.96], [1.45, 4.73, 23.93], [5.65, 11.12, 24.65], [5.62, 5.7, 24.75], [1.4, 8.46, 25.63], [1.36, 10.41, 25.74], [1.45, 6.55, 25.65], [2.83, 2.82, 6.67], [2.83, 0.96, 6.7], [2.83, 4.68, 6.7], [4.25, 0.2, 7.52], [4.25, 5.44, 7.52], [5.66, 8.47, 8.33], [5.67, 10.34, 8.23], [5.66, 6.6, 8.23], [4.25, 2.82, 9.21], [4.25, 0.97, 9.21], [4.25, 4.68, 9.21], [2.83, 11.27, 9.97], [2.83, 5.67, 9.97], [4.25, 8.47, 10.77], [4.25, 10.32, 10.78], [4.25, 6.62, 10.78], [2.83, 2.82, 11.61], [2.83, 0.96, 11.61], [2.83, 4.69, 11.61], [4.25, 0.0, 12.43], [4.25, 5.65, 12.43], [5.67, 8.47, 13.25], [5.67, 10.33, 13.25], [5.67, 6.61, 13.25], [4.25, 2.82, 14.06], [4.25, 0.96, 14.06], [4.25, 4.69, 14.06], [2.83, 0.0, 14.88], [2.83, 5.65, 14.88], [4.25, 8.47, 15.7], [4.25, 10.33, 15.7], [4.25, 6.61, 15.7], [2.83, 2.82, 16.52], [2.83, 0.96, 16.52], [2.83, 4.69, 16.52], [4.25, 0.0, 17.34], [4.25, 5.65, 17.34], [5.67, 8.47, 18.15], [5.67, 10.33, 18.15], [5.67, 6.61, 18.15], [4.25, 2.82, 18.97], [4.25, 0.96, 18.97], [4.25, 4.69, 18.97], [2.83, 0.0, 19.79], [2.83, 5.65, 19.79], [4.25, 8.47, 20.6], [4.25, 10.34, 20.62], [4.25, 6.61, 20.61], [2.83, 2.83, 21.46], [2.84, 0.97, 21.44], [2.83, 4.69, 21.43], [4.25, 0.01, 22.24], [4.25, 5.64, 22.24], [0.01, 8.44, 23.05], [0.02, 10.29, 23.02], [0.0, 6.6, 23.07], [4.25, 2.83, 23.83], [4.3, 0.95, 23.9], [4.2, 4.71, 23.89], [2.89, 11.25, 24.74], [2.84, 5.83, 24.64], [4.25, 8.46, 25.49], [4.27, 10.31, 25.48], [4.23, 6.62, 25.49], [2.93, 4.15, 45.15], [0.01, 1.3, 45.05], [1.81, 5.07, 43.35], [1.13, 0.38, 43.26], [4.26, 2.79, 43.82], [0.05, 9.7, 42.41], [2.93, 7.02, 42.36], [2.92, 1.41, 42.17], [5.66, 4.04, 42.17], [4.3, 11.12, 40.92], [4.31, 5.59, 40.94], [1.48, 8.35, 40.93], [2.86, 4.09, 39.67], [0.1, 1.36, 39.65], [5.64, 7.03, 39.52], [2.91, 9.72, 39.5], [1.46, 5.53, 38.25], [1.46, 11.21, 38.24], [4.29, 2.72, 38.24], [0.01, 9.72, 37.0], [2.95, 7.03, 36.96], [2.81, 1.38, 36.84], [0.07, 4.07, 36.82], [4.3, 11.18, 35.57], [4.3, 5.57, 35.56], [1.46, 8.37, 35.57], [2.85, 4.07, 34.32], [0.11, 1.38, 34.28], [5.64, 7.03, 34.16], [2.91, 9.72, 34.14], [1.46, 5.53, 32.89], [1.46, 11.21, 32.88], [4.29, 2.72, 32.89], [0.03, 9.65, 31.71], [2.94, 7.1, 31.68], [2.82, 1.36, 31.48], [0.07, 4.09, 31.46], [4.22, 11.0, 30.26], [4.31, 5.68, 30.28], [1.45, 8.36, 30.23], [2.85, 4.28, 29.04], [0.08, 1.12, 29.05], [5.62, 7.12, 28.8], [2.89, 9.58, 28.71], [1.34, 5.57, 27.51], [1.58, 11.23, 27.54], [4.37, 2.77, 27.9], [2.77, 1.71, 26.54], [0.16, 3.78, 26.41]], "largest_force_eV_per_A": 0.07}, "notes_on_the_results": {"warnings": ["ZnGa₂Se₄'s bare levels, and so the dipole, are those of its partly filled plane, and may be far from a real surface's. So may the line-up, where the crystals hardly bond."]}, "run_times": ["structure search with the learned potential PET-MAD and D3 (177 atoms): 572 s on 16 vCPUs (AMD EPYC).", "r²SCAN+rVV10 potentials and edges of a bulk crystal in our DFT code, 2 runs (7 to 8 atoms): 6 to 11 s each on 16 vCPUs (AMD EPYC, Intel Xeon).", "HSE06 band edges of a bulk crystal in our DFT code, 2 runs (7 to 8 atoms): 10 to 11 s each on 16 vCPUs (AMD EPYC, Intel Xeon).", "r²SCAN+rVV10 relaxation of a slab in our DFT code, 3 runs (49 to 177 atoms): 118 to 377 s each on 16 vCPUs (Intel Xeon).", "r²SCAN+rVV10 single point of a slab in our DFT code, 3 runs (49 to 177 atoms): 81 to 688 s each on 16 vCPUs (Intel Xeon)."]}